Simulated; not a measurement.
{"material": "Cmcm LaRh(111) on R3m GeTe(11-20)", "family": "metals on semiconductors and insulators", "design": {"substrate": "GeTe", "film": "LaRh", "fit": 1}, "method": "One abrupt interface between two stoichiometric slabs in vacuum, at 0 K, with the film strained to the substrate. Indices are on the axes of each space group's standard setting. Each crystal was relaxed beforehand in r²SCAN+rVV10 in VASP. The learned potential PET-MAD ranked its faces and endings, and with D3 chose the arrangement, and but for magnetic metals and some other magnets set the film's thinning and inner displacements and each slab's far face, which DFT holds as they are. r²SCAN+rVV10 in our DFT code (PAW, 480 eV, dipole correction) relaxed up to 6 Å on each side of the interface, and the same atoms of each slab alone, for up to three pairs of endings. The values are those of the pair with the highest work of separation less the cost of its two cuts, which is the potential's less what the bare slabs gain in DFT. Band edges are those of the unstrained bulk crystals in HSE06, plus any spin–orbit shift, lined up by the atoms' potentials in each slab's middle, and followed to the interface along any field there. The spin–orbit shifts of GeTe are HSE06's own, on that build. They're how far the whole zone's edges move, against the mean potential, when the coupling is turned on.", "check_against_measurements": {"summary": "The barriers were compared with published measurements on 249 pairs, whatever face was measured and with a pair's two barriers related by its measured gap, and were 0.45 eV off for electrons and 0.53 for holes (root mean square), with the largest misses on wide gaps. Their differences between two substrates under one metal beat predicting none, though for electrons only narrowly without the gaps of over 5 eV, but those between two metals on one substrate didn't: they were 0.44 eV off against 0.38, though 70% of those measured at 0.2 eV or more had the right sign. The works were compared with those of 62 pairs, mostly from liquid drops on ceramics or glass and then raised by 28% (the median by which the solid metals' calculated surface energies exceed their liquids' measured surface tensions), and were 0.76 J/m² too high on average, most of all on nitrides, SiC and diamond, and their differences were worse than predicting none (1.04 against 0.54 J/m²). The dipole is unchecked. Where two metals' barriers were calculated to differ by 0.65 eV or more, the measured difference was typically a third of that, so a ranking of metals is the calculation's, and may not hold in real contacts. The 25 electron barriers that were calculated at 0.6 eV or less, with 1.5 eV or more for holes, were 0.5 eV too low on average. About a fifth of the library was added after this comparison: most of its magnets, ordered alloys and semimetals, every crystal of over 24 atoms, and those with Pr, Nd or a noble gas. Eleven electron barriers with those metals, seven of them Cr's, were then 0.77 eV off, or 0.43 without Cr on BN, which was 2.2 eV too low. Three more were stopped unfinished.", "properties": {"electron barrier": {"bar": "missed, with an error in a change of substrate of 0.63 eV, against a bar of 0.40 and 1.31 for predicting no change", "least_change_taken_as_resolved": "0.65 eV"}, "hole barrier": {"bar": "missed, with an error in a change of substrate of 0.80 eV, against a bar of 0.40 and 1.71 for predicting no change", "least_change_taken_as_resolved": "0.8 eV"}}, "failed": {"a barrier's change between two metals on one substrate": "an error of 0.44 eV, against a bar of 0.40 and 0.38 for predicting no change", "work of separation": "an error in a change of 1.04 J/m², against a bar of 0.45 and 0.54 for predicting no change"}}, "known_limit": "Against measurements of liquid metals on crystals with a gap, this method's works of separation did worse than predicting no change. They are those of ideal, clean faces, and can be many times the measured ones, above all on diamond, SiC and nitrides. Our DFT code often warns that a k-mesh, which is shifted off Γ, lacks the crystal's symmetry. For 107 bulk crystals with that warning, the HSE06 gaps were within 0.1 eV of VASP's. Its effect on the slabs is untested.", "warnings": ["Nothing tests how far the two crystals would react in time, or whether this interface could be grown. Other faces, endings or oxygen contents can give very different values."], "caution": "Some of these results are doubtful; see the notes after them.", "substrate": {"formula": "GeTe", "space_group": "R3m", "lattice_lengths_A": [4.177, 4.177, 10.751], "face": "(11-20)", "cells_in_the_ending": 1, "outer_planes_before_relaxing": "GeTe, GeTe at 2.1 Å", "on_the_relaxed_bare_face": "each element's outermost atom lies at a depth of 0.0 Å for Te and 0.2 Å for Ge", "hse06_gap_eV": 0.6, "r2scan_rvv10_gap_without_spin_orbit_coupling_eV": 0.55, "spin_orbit_coupling_included": true, "bare_ionisation_energy_eV": 4.66, "bare_electron_affinity_eV": 4.06}, "film": {"formula": "LaRh", "space_group": "Cmcm", "lattice_lengths_A": [3.966, 11.513, 4.098], "face": "(111)", "cells_in_the_ending": 1, "outer_planes_before_relaxing": "LaRh, LaRh at 0.8 Å, LaRh at 2.8 Å", "on_the_relaxed_bare_face": "each element's outermost atom lies at a depth of 0.0 Å for La and 1.0 Å for Rh", "note": "The lattice lengths are the unstrained crystal's, and the bare levels the strained film's.", "bare_work_function_eV": 2.61}, "fit": "3 cells of LaRh(111) on 4 of GeTe(11-20), with [11-2] along [1-102], in 103.7 Å² and 148 atoms; the film is strained by +3.1% and −0.9% in the plane and −1.0% along its normal", "values": {"electron_barrier_eV": 0.69, "hole_barrier_eV": -0.09, "work_of_separation_J_per_m2": 2.19, "shortest_distance_across_A": 2.43, "interface_dipole_eV": -2.13}, "standard_errors": {"electron_barrier_eV": 0.2, "hole_barrier_eV": 0.2, "interface_dipole_eV": 0.2}, "definitions": {"electron_barrier_eV": "The substrate's conduction edge less the Fermi level.", "hole_barrier_eV": "The Fermi level less the substrate's valence edge.", "work_of_separation_J_per_m2": "The energy to part the interface into two relaxed slabs, with the film still strained.", "shortest_distance_across_A": "The shortest distance between an atom of the substrate and one of the film.", "interface_dipole_eV": "How far joining raises the film's levels against the substrate's, from where a common vacuum level puts them.", "standard_errors": "Rough allowances for tied endings, a field in a slab, charge in r²SCAN's bands or a semimetal's gap on the k-mesh. They aren't statistical, and leave out the method's own error."}, "search": ["the learned potential PET-MAD, with D3's dispersion, relaxed 32 placings, and has a work of separation of 2.14 J/m² for this one", "GeTe ends, before relaxing and in one cell of its face, in GeTe, GeTe at 2.1 Å", "LaRh ends, before relaxing and in one cell of its face, in LaRh, LaRh at 0.8 Å, LaRh at 2.8 Å"], "other_endings": [], "bonding": "shortest distance across 2.43 Å (Rh–Ge, the film's atom first); contacts within 1.17 times their covalent radii and 0.7 Å of both atoms' shortest: Rh–Ge 7.7 per nm² at 2.43–2.83 Å, Rh–Te 3.9 per nm² at 2.70–2.85 Å, La–Ge 9.6 per nm² at 2.98–3.48 Å, La–Te 11.6 per nm² at 3.18–3.44 Å", "structure": {"cell_A": [[4.6, 6.002, 0.0], [-12.678, 6.002, 0.0], [0.0, 0.0, 48.0]], "symbols": "Ge Te Ge Te Ge Te Ge Te Ge Te Ge Te Ge Te Ge Te Ge Te Ge Te Ge Te Ge Te Ge Te Ge Te Ge Te Ge Te Ge Te Ge Te Ge Te Ge Te Ge Te Ge Te Ge Te Ge Te Ge Te Ge Te Ge Te Ge Te Ge Te Ge Te Ge Te Ge Te Ge Te Ge Te Ge Te Ge Te Ge Te Ge Te Ge Te Ge Te Ge Te Ge Te Ge Te Ge Te Rh La La Rh Rh La La Rh Rh La La Rh Rh La La Rh Rh La La Rh Rh La La Rh Rh La La Rh Rh La La Rh Rh La La Rh Rh La La Rh Rh La La Rh Rh La La Rh Rh La La Rh Rh La La Rh Rh La La Rh", "substrate_atoms": 88, "positions_from_the_learned_potential_A": [[-8.66, 6.07, 6.97], [-4.25, 8.76, 6.7], [-6.28, 8.94, 8.59], [-10.87, 5.78, 8.78], [-8.44, 6.08, 11.05], [-4.22, 8.8, 10.97], [-6.08, 8.99, 13.03], [-10.83, 5.79, 13.03], [-8.38, 5.99, 15.12], [-4.21, 8.8, 15.12], [-6.08, 8.99, 17.21], [-10.83, 5.79, 17.21], [-8.38, 5.99, 19.3], [-4.21, 8.8, 19.3], [-6.08, 8.99, 21.39], [-10.83, 5.79, 21.39], [-8.59, 5.97, 23.55], [-4.17, 8.81, 23.54], [-6.25, 9.0, 25.49], [-10.86, 5.77, 25.52], [-8.08, 5.15, 28.03], [-4.48, 8.45, 27.8], [-4.34, 6.07, 6.97], [-4.53, 2.76, 6.7], [-1.96, 8.94, 8.59], [-6.56, 5.78, 8.78], [-4.13, 6.08, 11.05], [-4.5, 2.79, 10.97], [-1.76, 8.99, 13.03], [-6.51, 5.79, 13.03], [-4.06, 5.99, 15.12], [-4.49, 2.79, 15.12], [-1.76, 8.99, 17.21], [-6.51, 5.79, 17.21], [-4.06, 5.99, 19.3], [-4.49, 2.79, 19.3], [-1.76, 8.99, 21.39], [-6.51, 5.79, 21.39], [-4.03, 6.01, 23.53], [-4.48, 2.81, 23.52], [-6.34, 3.07, 25.52], [-6.75, 5.78, 25.67], [-5.87, 4.53, 29.65], [-4.3, 3.72, 27.48], [4.3, 6.07, 6.97], [-8.57, 8.76, 6.7], [2.08, 2.94, 8.59], [2.08, 5.78, 8.78], [-0.09, 0.08, 11.05], [-8.54, 8.8, 10.97], [2.28, 2.99, 13.03], [2.13, 5.79, 13.03], [4.58, 5.99, 15.12], [-8.53, 8.8, 15.12], [2.28, 2.99, 17.21], [2.13, 5.79, 17.21], [4.58, 5.99, 19.3], [-8.53, 8.8, 19.3], [2.28, 2.99, 21.39], [2.13, 5.79, 21.39], [4.38, 5.94, 23.62], [-8.53, 8.78, 23.47], [2.09, 3.13, 25.58], [2.18, 5.87, 25.69], [1.42, 6.45, 29.31], [-8.72, 8.86, 27.61], [-0.02, 6.07, 6.97], [-0.21, 2.76, 6.7], [-2.24, 2.94, 8.59], [-2.24, 5.78, 8.78], [0.19, 6.08, 11.05], [-0.18, 2.79, 10.97], [-2.04, 2.99, 13.03], [-2.19, 5.79, 13.03], [0.26, 5.99, 15.12], [-0.17, 2.79, 15.12], [-2.04, 2.99, 17.21], [-2.19, 5.79, 17.21], [0.26, 5.99, 19.3], [-0.17, 2.79, 19.3], [-2.04, 2.99, 21.39], [-2.19, 5.79, 21.39], [0.24, 5.99, 23.69], [-0.17, 2.78, 23.46], [-2.01, 3.06, 25.56], [-2.02, 5.81, 25.47], [-0.38, 4.66, 29.63], [-0.07, 2.89, 27.57], [-3.78, 7.13, 41.02], [-0.61, 6.71, 41.3], [-4.55, 10.03, 40.72], [-6.43, 3.61, 40.47], [-0.06, 7.86, 38.82], [-2.93, 7.38, 38.49], [-5.86, 4.77, 38.04], [-8.77, 4.25, 37.88], [-2.61, 8.58, 36.07], [0.24, 8.02, 35.94], [-2.74, 5.48, 35.34], [-5.64, 4.91, 35.21], [-3.99, 3.22, 33.25], [-2.37, 8.72, 33.39], [0.37, 6.01, 32.48], [-2.38, 5.81, 32.37], [-1.56, 8.29, 30.97], [-3.08, 3.44, 30.43], [-1.56, 7.24, 28.44], [3.39, 6.43, 30.61], [-9.54, 7.13, 41.02], [-6.37, 6.71, 41.3], [2.37, 4.03, 40.72], [-7.59, 9.61, 40.47], [-5.82, 7.86, 38.82], [-8.69, 7.38, 38.49], [-7.02, 10.77, 38.04], [2.75, 4.25, 37.88], [-8.37, 8.58, 36.07], [-5.52, 8.02, 35.94], [-8.5, 5.48, 35.34], [-6.8, 10.92, 35.21], [-5.18, 9.36, 33.39], [-8.02, 8.7, 33.34], [-5.23, 6.02, 32.6], [-8.21, 6.11, 32.21], [-7.28, 10.23, 31.1], [-4.24, 9.82, 30.76], [-6.87, 7.57, 29.86], [-4.1, 6.47, 30.22], [1.98, 7.13, 41.02], [-12.13, 6.71, 41.3], [-3.39, 4.03, 40.72], [-0.67, 3.61, 40.47], [1.1, 1.85, 38.82], [-1.77, 1.37, 38.49], [-0.1, 4.77, 38.04], [-3.01, 4.25, 37.88], [-1.45, 2.58, 36.07], [1.4, 2.01, 35.94], [3.02, 5.48, 35.34], [0.12, 4.91, 35.21], [1.65, 3.16, 33.4], [-1.32, 2.67, 33.36], [-10.99, 6.37, 32.56], [3.44, 5.36, 32.92], [-0.01, 2.71, 31.05], [2.54, 3.54, 30.39], [-11.93, 5.91, 28.66], [-9.38, 6.69, 29.42]], "relaxed_positions_A": [[-8.66, 6.07, 6.97], [-4.25, 8.76, 6.7], [-6.28, 8.94, 8.59], [-10.87, 5.78, 8.78], [-8.44, 6.08, 11.05], [-4.22, 8.8, 10.97], [-6.08, 8.99, 13.03], [-10.83, 5.79, 13.03], [-8.38, 5.99, 15.12], [-4.21, 8.8, 15.12], [-6.08, 8.99, 17.21], [-10.83, 5.79, 17.21], [-8.38, 5.99, 19.3], [-4.21, 8.8, 19.3], [-6.08, 8.99, 21.39], [-10.83, 5.79, 21.39], [-8.55, 5.9, 23.57], [-4.19, 8.77, 23.5], [-6.27, 8.96, 25.37], [-10.85, 5.72, 25.35], [-8.11, 5.06, 28.32], [-4.47, 8.43, 27.9], [-4.34, 6.07, 6.97], [-4.53, 2.76, 6.7], [-1.96, 8.94, 8.59], [-6.56, 5.78, 8.78], [-4.13, 6.08, 11.05], [-4.5, 2.79, 10.97], [-1.76, 8.99, 13.03], [-6.51, 5.79, 13.03], [-4.06, 5.99, 15.12], [-4.49, 2.79, 15.12], [-1.76, 8.99, 17.21], [-6.51, 5.79, 17.21], [-4.06, 5.99, 19.3], [-4.49, 2.79, 19.3], [-1.76, 8.99, 21.39], [-6.51, 5.79, 21.39], [-4.04, 5.96, 23.47], [-4.41, 2.8, 23.58], [-6.28, 3.09, 25.63], [-6.89, 5.73, 25.89], [-5.93, 4.52, 30.39], [-4.31, 3.52, 27.51], [4.3, 6.07, 6.97], [-8.57, 8.76, 6.7], [2.08, 2.94, 8.59], [2.08, 5.78, 8.78], [-0.09, 0.08, 11.05], [-8.54, 8.8, 10.97], [2.28, 2.99, 13.03], [2.13, 5.79, 13.03], [4.58, 5.99, 15.12], [-8.53, 8.8, 15.12], [2.28, 2.99, 17.21], [2.13, 5.79, 17.21], [4.58, 5.99, 19.3], [-8.53, 8.8, 19.3], [2.28, 2.99, 21.39], [2.13, 5.79, 21.39], [4.35, 5.96, 23.5], [-8.57, 8.76, 23.55], [2.11, 3.06, 25.51], [2.15, 5.79, 25.7], [1.17, 6.67, 29.86], [-8.83, 8.67, 27.66], [-0.02, 6.07, 6.97], [-0.21, 2.76, 6.7], [-2.24, 2.94, 8.59], [-2.24, 5.78, 8.78], [0.19, 6.08, 11.05], [-0.18, 2.79, 10.97], [-2.04, 2.99, 13.03], [-2.19, 5.79, 13.03], [0.26, 5.99, 15.12], [-0.17, 2.79, 15.12], [-2.04, 2.99, 17.21], [-2.19, 5.79, 17.21], [0.26, 5.99, 19.3], [-0.17, 2.79, 19.3], [-2.04, 2.99, 21.39], [-2.19, 5.79, 21.39], [0.25, 5.92, 23.7], [-0.2, 2.78, 23.45], [-2.25, 3.01, 25.5], [-2.07, 5.75, 25.46], [-0.33, 4.98, 30.71], [-0.5, 2.42, 28.54], [-2.79, 7.39, 41.25], [0.38, 6.97, 41.52], [-3.56, 10.29, 40.95], [-5.44, 3.87, 40.7], [0.93, 8.12, 39.04], [-1.94, 7.64, 38.72], [-4.87, 5.03, 38.27], [-7.78, 4.51, 38.11], [-1.62, 8.84, 36.3], [1.23, 8.28, 36.17], [-1.75, 5.74, 35.56], [-4.65, 5.17, 35.43], [-3.2, 3.57, 33.59], [-1.55, 9.03, 33.42], [1.2, 6.47, 32.99], [-1.72, 5.86, 32.6], [-1.01, 8.02, 30.94], [-2.95, 3.6, 30.39], [-1.54, 7.08, 28.46], [3.48, 6.79, 30.61], [-8.55, 7.39, 41.25], [-5.38, 6.97, 41.52], [3.36, 4.29, 40.95], [-6.6, 9.87, 40.7], [-4.83, 8.12, 39.04], [-7.7, 7.64, 38.72], [-6.03, 11.03, 38.27], [3.73, 4.51, 38.11], [-7.38, 8.84, 36.3], [-4.53, 8.28, 36.17], [-7.51, 5.74, 35.56], [-5.81, 11.18, 35.43], [-4.43, 9.59, 33.63], [-7.35, 9.02, 33.44], [-4.46, 6.41, 32.76], [-7.27, 5.84, 32.51], [-7.06, 10.56, 31.05], [-4.21, 9.71, 30.94], [-6.97, 7.43, 30.0], [-4.41, 6.49, 29.91], [2.97, 7.39, 41.25], [-11.14, 6.97, 41.52], [-2.4, 4.29, 40.95], [0.32, 3.87, 40.7], [2.09, 2.11, 39.04], [-0.78, 1.63, 38.72], [0.89, 5.03, 38.27], [-2.02, 4.51, 38.11], [-0.46, 2.84, 36.3], [2.39, 2.27, 36.17], [4.01, 5.74, 35.56], [1.1, 5.17, 35.43], [2.34, 3.42, 33.38], [-0.52, 2.93, 33.41], [-10.34, 6.56, 32.67], [4.01, 5.79, 32.98], [0.86, 2.64, 30.88], [2.84, 4.03, 30.39], [-11.71, 5.56, 28.4], [-9.67, 6.64, 29.47]], "largest_force_eV_per_A": 0.023}, "notes_on_the_results": {"warnings": ["The Fermi level has reached r²SCAN's own valence band, whose carriers hold it back, so the barriers are less sure. The edges are read just behind the relaxed atoms.", "A negative barrier's size isn't reliable, since the edges were corrected after the charge had settled, and the k-mesh misses the band's extremum. It means that there is little or no barrier, and that the other is about the gap.", "The joined cell has rearranged, moving an atom of Ge in GeTe by 4.1 Å and an atom of La in LaRh by 2.6 Å, and another search could end elsewhere.", "The crystals have begun to react or mix, and the values include that. These atoms have lost at least half of their shortest bonds to their own crystal, and are bonded to the other: 4 Ge of GeTe (from Te to Rh), 3 Te of GeTe (from Ge to Rh) and 1 La of LaRh (from Rh to Ge).", "Alone, the slab of LaRh has rearranged, moving an atom of Rh by 2.4 Å. Its bare levels are that slab's, and the work is measured against it.", "The comparison with measurements had no search of the whole zone, and took every spin–orbit shift from r²SCAN, so it doesn't test how the edges of GeTe are found here."]}, "run_times": ["structure search with the learned potential PET-MAD and D3 (148 atoms): 346 s on 16 vCPUs (AMD EPYC).", "r²SCAN+rVV10 potentials and edges of a bulk crystal in our DFT code (2 atoms): 11 s on 16 vCPUs (AMD EPYC).", "HSE06 band edges of a bulk crystal in our DFT code (2 atoms): 11 s on 16 vCPUs (AMD EPYC).", "r²SCAN+rVV10 relaxation of a slab in our DFT code, 4 runs (60 to 148 atoms): 100 to 2,163 s each on 16 vCPUs (AMD EPYC).", "r²SCAN+rVV10 single point of a slab in our DFT code, 3 runs (60 to 148 atoms): 71 to 344 s each on 16 vCPUs (AMD EPYC).", "HSE06 band edges of GeTe, at listed points and over the zone, in our DFT code (2 atoms): 11 s on 16 vCPUs (AMD EPYC).", "HSE06 band edges of GeTe over the zone, without and with spin–orbit coupling, each started from r²SCAN, in our DFT code (2 atoms): 110 s on 16 vCPUs (Intel Xeon)."]}